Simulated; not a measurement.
{"material": "amorphous Si₆₃Sc₃₀Ti₇ oxynitride with 38% N", "family": "silicate, aluminate and oxynitride glasses", "design": {"Al": 0, "Mg": 0, "Sr": 0, "La": 0, "Y": 0, "Sc": 30, "Ta": 0, "Ti": 7, "nitrogen": 38}, "nominal_atomic_percent": {"Si": 24.66, "Sc": 11.74, "Ti": 2.74, "O": 37.73, "N": 23.12}, "method": "One small cell of this glass, which a learned potential quenched from the melt. r²SCAN in the DFT code relaxed the atoms without spin, in a cell whose volume the potential had set, and HSE06 was run on the result. A gap lies between a cell's highest filled and lowest empty levels at Γ, so tail and defect states count. The formation energy is from the elements' crystals and O₂ and N₂ molecules, with no correction. The quench is many orders of magnitude faster than any real melt's, and the glass has no hydrogen or pores, so a deposited film may be denser or lighter. This composition may crystallise, unmix or lose nitrogen when it is really melted.", "check_against_measurements": "None of these values has been checked against measurements.", "atoms_in_the_cell": {"N": 19, "O": 29, "Sc": 9, "Si": 20, "Ti": 2}, "shows_crystalline_order": false, "formation_energy_ev_per_atom": -2.306, "r2scan_gap_ev": 2.424, "hse06_gap_ev": 3.481, "relaxation": {"converged": true, "steps": 17, "energy_change_ev": -0.32, "largest_force_left_ev_per_angstrom": 0.042}, "structure_from_the_learned_potential": {"cubic_cell_side_angstrom": 9.961, "positions_angstrom": {"N": [[8.738, 7.889, 3.074], [0.84, 1.545, 6.426], [9.691, 6.522, 8.272], [8.717, 2.138, 8.494], [6.783, 4.863, 8.742], [9.79, 5.117, 3.077], [1.014, 9.577, 1.732], [3.908, 7.027, 1.922], [1.502, 7.395, 3.398], [1.77, 4.066, 1.126], [5.281, 1.307, 3.214], [1.015, 8.59, 6.956], [3.519, 9.32, 3.516], [9.35, 4.612, 0.28], [6.457, 8.827, 4.282], [0.808, 0.014, 4.21], [1.319, 0.954, 9.212], [9.419, 6.73, 5.371], [1.886, 5.859, 6.586]], "O": [[8.162, 0.329, 2.386], [1.45, 3.659, 4.768], [6.062, 3.803, 3.849], [7.525, 7.798, 7.275], [6.384, 0.181, 7.893], [9.05, 9.042, 9.299], [6.127, 2.624, 7.618], [3.609, 1.935, 0.572], [6.207, 5.368, 1.356], [3.818, 6.557, 4.489], [8.808, 9.755, 5.832], [6.231, 4.888, 6.167], [6.22, 8.8, 1.646], [4.39, 8.34, 7.254], [8.374, 3.468, 5.183], [2.324, 1.849, 2.795], [0.96, 3.559, 8.108], [9.667, 2.566, 2.194], [4.836, 0.422, 5.732], [3.836, 0.917, 8.058], [6.797, 1.49, 0.124], [4.051, 3.69, 2.584], [3.978, 2.963, 5.193], [2.33, 7.118, 9.576], [7.305, 5.852, 4.088], [4.156, 4.58, 7.579], [3.637, 9.321, 0.149], [4.927, 6.825, 9.438], [7.497, 7.133, 9.863]], "Sc": [[1.036, 8.722, 9.119], [3.856, 6.528, 6.68], [9.289, 0.926, 0.887], [1.436, 5.63, 4.472], [1.332, 5.253, 9.333], [9.937, 2.423, 4.405], [5.47, 0.609, 1.266], [2.485, 3.41, 6.425], [5.179, 5.632, 2.899]], "Si": [[2.999, 0.825, 9.44], [3.166, 7.628, 3.31], [7.362, 8.933, 2.782], [7.064, 1.575, 8.48], [3.75, 7.566, 0.353], [4.886, 9.87, 7.246], [6.327, 6.043, 9.889], [0.377, 8.61, 3.032], [0.524, 9.881, 5.939], [5.053, 9.898, 4.205], [5.747, 4.192, 7.585], [8.873, 6.307, 3.771], [2.073, 0.262, 3.018], [0.527, 6.926, 6.742], [8.405, 7.654, 8.66], [4.776, 2.775, 3.827], [7.126, 4.405, 4.912], [0.127, 4.113, 1.745], [2.856, 2.962, 1.703], [0.43, 1.95, 8.038]], "Ti": [[8.668, 4.318, 8.672], [7.899, 8.252, 5.553]]}}, "structure_relaxed_by_dft": {"cubic_cell_side_angstrom": 9.961, "positions_angstrom": {"N": [[8.729, 7.947, 3.059], [0.805, 1.501, 6.449], [9.697, 6.371, 8.231], [8.719, 2.135, 8.473], [6.773, 4.866, 8.751], [9.74, 5.121, 3.057], [1.021, 9.613, 1.809], [3.888, 7.012, 1.922], [1.501, 7.399, 3.379], [1.742, 4.01, 1.199], [5.306, 1.357, 3.315], [1.044, 8.516, 6.954], [3.523, 9.302, 3.559], [9.327, 4.52, 0.304], [6.462, 8.871, 4.262], [0.812, 9.937, 4.254], [1.321, 0.941, 9.208], [9.415, 6.763, 5.343], [1.902, 5.812, 6.488]], "O": [[7.966, 0.367, 2.164], [1.361, 3.632, 4.781], [6.044, 3.865, 3.901], [7.618, 7.792, 7.295], [6.424, 0.223, 7.81], [9.213, 8.926, 9.32], [6.227, 2.715, 7.36], [3.588, 1.868, 0.632], [6.247, 5.426, 1.374], [3.796, 6.535, 4.453], [8.828, 9.699, 5.811], [6.185, 5.073, 6.176], [6.119, 8.826, 1.632], [4.449, 8.308, 7.21], [8.332, 3.579, 5.275], [2.375, 1.84, 2.896], [0.988, 3.518, 8.119], [9.67, 2.515, 2.281], [4.764, 0.439, 5.748], [3.888, 0.883, 8.127], [6.543, 1.828, 9.87], [4.053, 3.687, 2.587], [3.94, 3.064, 5.212], [2.316, 6.956, 9.588], [7.28, 5.929, 4.076], [4.148, 4.591, 7.589], [3.351, 9.179, 0.043], [4.941, 6.849, 9.453], [7.541, 7.138, 9.877]], "Sc": [[1.197, 8.674, 9.046], [3.85, 6.517, 6.594], [9.533, 0.859, 0.945], [1.445, 5.605, 4.389], [1.325, 5.153, 9.368], [9.848, 2.438, 4.516], [5.933, 0.829, 1.413], [2.432, 3.473, 6.427], [5.132, 5.62, 2.851]], "Si": [[3.006, 0.79, 9.481], [3.163, 7.633, 3.307], [7.308, 8.91, 2.738], [7.037, 1.664, 8.35], [3.709, 7.511, 0.341], [4.902, 9.857, 7.25], [6.336, 6.069, 9.882], [0.384, 8.618, 3.08], [0.544, 9.833, 5.965], [5.043, 9.911, 4.231], [5.746, 4.248, 7.547], [8.86, 6.337, 3.74], [2.103, 0.264, 3.109], [0.535, 6.854, 6.722], [8.493, 7.592, 8.674], [4.773, 2.819, 3.882], [7.095, 4.514, 4.949], [0.101, 4.052, 1.793], [2.857, 2.904, 1.744], [0.423, 1.925, 8.051]], "Ti": [[8.653, 4.279, 8.686], [7.884, 8.227, 5.559]]}}, "run_times": ["a learned potential's quench at 7 K/ps in LAMMPS, 4 melts to a run, 4 runs (401 atoms): 3,902 to 4,512 s each on 4 vCPUs (AMD EPYC).", "a learned potential's quench of 6 small cells in LAMMPS (79 atoms): 229 s on 4 vCPUs (AMD EPYC).", "r²SCAN relaxation, 6 runs (79 to 82 atoms): 23 to 116 s each on 16 vCPUs (AMD EPYC, Intel Xeon).", "r²SCAN single point, 6 runs (79 to 82 atoms): 5 to 22 s each on 16 vCPUs (AMD EPYC, Intel Xeon).", "HSE06 single point, 6 runs (79 to 82 atoms): 11 to 42 s each on 16 vCPUs (AMD EPYC, Intel Xeon)."]}